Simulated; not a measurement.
{"subject": "Diffusion of O as an interstitial along the (011) twin boundary of NiSi (MnP type)", "series": ["Interstitials diffusing along the (011) twin boundary of NiSi (MnP type), in which the moving element changes", "Diffusion of O as an interstitial along grain boundaries of NiSi (MnP type), in which the boundary changes"], "method": "Plane-wave PAW r²SCAN, at a cutoff of 540 eV, with no spin–orbit coupling, zero-point energy, tunnelling or entropy. The periodic cell has 160 sites and one defect, 8.3 Å from its images. Its size is fixed, as are the atoms at its second boundary, 14.4 Å away. The perfect crystal's cell has 96 sites, and meshes that are about as dense. A learned potential proposed the defect's forms and the hops between them, some of several atoms at once, within about 4.5 Å of the boundary. An optimiser of ours then relaxed on r²SCAN's forces the forms that might be lowest, and the forms and saddles of the lowest routes, aiming at 0.03 eV/Å, on 6 k-points and with a Gaussian smearing of 0.25 eV. Those runs had no spin. Hops in which atoms pass from site to site in a ring round the cell, or that take an antisite about half its width from the rest of the defect, were left out. Each relaxed hop was traced from end to end, in steps that move no atom by more than about 1 Å, so a short one may have no points but its ends and its top. No frequencies were calculated. Each energy is a single point on 31 k-points, with a search for lower electronic states, extrapolated from a smearing of 0.15 eV. There the program solves a few k-points and interpolates to the rest, and the search's trials take a coarser mesh. The other methods are such single points on r²SCAN's deciding structures, on 31 k-points, scaled to their own volume of NiSi: PBEsol (510 eV, lengths × 0.9978) and RPBE (510 eV, lengths × 1.0162). Lengths, charges and moments are r²SCAN's. A route is a chain of hops that carries O on without end, at least partly along the named direction, and its migration barrier is its highest point over that defect's lowest form. Each migration barrier counts from the lowest state in its own cell, so where the boundary binds the mover it can have a higher one than the crystal and still carry more.", "known_errors": "In random cases without a gap, a second search, twice as hard and on another potential, changed the easiest direction's value by 0.03 eV on average (2% of the mean value), and by over 0.1 eV in 4 of 32, and the other direction's by 0.02 eV on average (1% of the mean value), and by over 0.1 eV in 3 of 32. In tests, mostly of metals' grain boundaries, a new search in a cell of about twice the area changed the easiest direction's value by 0.15 eV on average (8% of the mean value), and by over 0.1 eV in 7 of 12, and the other direction's by 0.13 eV on average (6% of the mean value), and by over 0.1 eV in 3 of 11. One ordered boundary or interface at 0 K isn't a real one, which is more disordered and has many routes.", "lab_check": "Too few measurements could be compared to pass or fail our migration barriers in conducting compounds. The mean error of r²SCAN was 1.56 eV for 3 loosely measured activation energies of guests in films of TiN (205% of their size, with all of ours too high). Such measurements disagree widely, and a film may have open gaps between its grains.", "clean_boundary": {"method": "r²SCAN", "crystal": "MnP type", "disorientation_deg": 62.13, "energy_J_m2": 0.279, "excess_volume_A": 0.04, "work_of_separation_J_m2": 3.16, "roomiest_hole_radius_A": 1.95, "roomiest_hole_radius_in_the_bulk_A": 1.93, "repeat_in_coincidence_cells": 1, "found_by": "A search of 854 trials on interatomic potentials, ranked by the learned PET-MAD, varied the grains' slide, the boundary's number of atoms and its repeat, at the crystal's composition. r²SCAN relaxed the lowest candidates, and this is the lowest of those that ended soundly, or the simplest that ties with it."}, "doubts": ["Some of these results are doubtful; see the notes after them."], "in_the_perfect_crystal": [{"defect": "O as an interstitial", "searched": {"PET-MAD": {"starts": 41, "forms": 6, "paths": 55}, "r²SCAN": {"forms": 3, "paths": 2}}, "forms": [{"form": "A", "O": {"neighbours_A": {"Si": [1.73, 1.8, 1.8]}, "next_atom_beyond_those_A": 2.67, "Voronoi_volume_A3": 10.6, "Bader_charge_e": -1.77}, "atoms_between_sites": ["Ni", "O"], "host_atoms_well_off_their_sites": 1, "over_the_lowest_form_eV": {"r²SCAN": 0.0}}, {"form": "B", "O": {"neighbours_A": {"Si": [1.64, 2.3], "Ni": [1.93, 2.01, 2.01]}, "next_atom_beyond_those_A": 2.89, "Voronoi_volume_A3": 9.5, "Bader_charge_e": -1.47}, "over_the_lowest_form_eV": {"r²SCAN": 0.08}}, {"form": "C", "O": {"neighbours_A": {"Si": [1.65, 1.7], "Ni": [1.85]}, "next_atom_beyond_those_A": 2.58, "Voronoi_volume_A3": 9.8, "Bader_charge_e": -1.65}, "over_the_lowest_form_eV": {"r²SCAN": 0.2}}], "main_hops": [{"hop": 1, "between_forms": ["C", "C"], "atoms_that_move_A": [["O", 1.31]], "O_at_the_top": {"neighbours_A": {"Si": [1.72, 1.73, 2.06], "Ni": [1.92]}, "next_atom_beyond_those_A": 2.68, "Voronoi_volume_A3": 9.4, "Bader_charge_e": -1.7}, "top_over_its_two_ends_eV": {"r²SCAN": [0.13, 0.13]}, "top_over_the_lowest_form_eV": {"r²SCAN": 0.33}}, {"hop": 2, "between_forms": ["C", "C"], "atoms_that_move_A": [["O", 0.9]], "O_at_the_top": {"neighbours_A": {"Si": [1.65, 1.65], "Ni": [2.1, 2.11]}, "next_atom_beyond_those_A": 2.78, "Voronoi_volume_A3": 9.6, "Bader_charge_e": -1.68}, "top_over_its_two_ends_eV": {"r²SCAN": [0.36, 0.36]}, "top_over_the_lowest_form_eV": {"r²SCAN": 0.56}}], "lowest_route_in_any_direction": {"hops_in_a_repeat": 4, "repeat_A": 3.35, "highest_hop": 2, "migration_barrier_eV": {"r²SCAN": 0.56, "PBEsol": 0.55, "RPBE": 0.5}}}], "at_the_boundary": [{"defect": "O as an interstitial", "searched": {"PET-MAD": {"starts": 78, "forms": 27, "paths": 800}, "r²SCAN": {"forms": 11, "paths": 12, "further_tops_looked_at": 35}}, "forms": [{"form": "A", "O": {"height_A": 3.39, "neighbours_A": {"Si": [1.72, 1.78, 1.82]}, "next_atom_beyond_those_A": 2.69, "Voronoi_volume_A3": 10.6, "Bader_charge_e": -1.77}, "atoms_between_sites": ["Ni", "O"], "host_atoms_well_off_their_sites": 1, "over_the_lowest_form_eV": {"r²SCAN": 0.0}}, {"form": "B", "O": {"height_A": 1.0, "neighbours_A": {"Si": [1.64], "Ni": [1.96, 1.97, 1.98]}, "next_atom_beyond_those_A": 2.59, "Voronoi_volume_A3": 9.8, "Bader_charge_e": -1.43}, "over_the_lowest_form_eV": {"r²SCAN": 0.12}}, {"form": "C", "O": {"height_A": 1.75, "neighbours_A": {"Si": [1.65, 1.72], "Ni": [1.87]}, "next_atom_beyond_those_A": 2.62, "Voronoi_volume_A3": 10.3, "Bader_charge_e": -1.64}, "over_the_lowest_form_eV": {"r²SCAN": 0.12}}, {"form": "D", "O": {"height_A": 1.1, "neighbours_A": {"Si": [1.64, 1.69], "Ni": [1.87]}, "next_atom_beyond_those_A": 2.59, "Voronoi_volume_A3": 10.4, "Bader_charge_e": -1.66}, "over_the_lowest_form_eV": {"r²SCAN": 0.46}}, {"form": "E", "O": {"height_A": 0.0, "neighbours_A": {"Si": [1.66, 1.68], "Ni": [1.83]}, "next_atom_beyond_those_A": 2.59, "Voronoi_volume_A3": 9.9, "Bader_charge_e": -1.66}, "over_the_lowest_form_eV": {"r²SCAN": 0.47}}, {"form": "F", "O": {"height_A": 0.63, "neighbours_A": {"Si": [1.7, 1.76], "Ni": [1.92, 1.96]}, "next_atom_beyond_those_A": 2.86, "Voronoi_volume_A3": 9.5, "Bader_charge_e": -1.63}, "atoms_between_sites": ["Ni", "O"], "host_atoms_well_off_their_sites": 1, "over_the_lowest_form_eV": {"r²SCAN": 0.5}}], "main_hops": [{"hop": 1, "between_forms": ["E", "F"], "atoms_that_move_A": [["O", 1.35], ["Ni", 1.15]], "O_at_the_top": {"height_A": 0.44, "neighbours_A": {"Si": [1.61], "Ni": [1.84, 1.89]}, "next_atom_beyond_those_A": 2.52, "Voronoi_volume_A3": 10.5, "Bader_charge_e": -1.43}, "top_over_its_two_ends_eV": {"r²SCAN": [0.53, 0.5]}, "top_over_the_lowest_form_eV": {"r²SCAN": 1.0}}, {"hop": 2, "between_forms": ["C", "E"], "atoms_that_move_A": [["O", 2.05]], "O_at_the_top": {"height_A": 0.96, "neighbours_A": {"Si": [1.64]}, "next_atom_beyond_those_A": 1.99, "Voronoi_volume_A3": 10.4, "Bader_charge_e": -1.44}, "top_over_its_two_ends_eV": {"r²SCAN": [0.92, 0.57]}, "top_over_the_lowest_form_eV": {"r²SCAN": 1.04}}, {"hop": 3, "between_forms": ["B", "F"], "atoms_that_move_A": [["O", 1.89], ["Si", 0.86]], "O_at_the_top": {"height_A": 1.25, "neighbours_A": {"Si": [1.67, 2.17], "Ni": [1.94, 1.95]}, "next_atom_beyond_those_A": 2.54, "Voronoi_volume_A3": 9.7, "Bader_charge_e": -1.47}, "top_over_its_two_ends_eV": {"r²SCAN": [0.95, 0.56]}, "top_over_the_lowest_form_eV": {"r²SCAN": 1.06}}, {"hop": 4, "between_forms": ["B", "D"], "atoms_that_move_A": [["O", 2.54]], "O_at_the_top": {"height_A": 1.07, "neighbours_A": {"Si": [1.65, 2.13], "Ni": [1.95, 2.13]}, "next_atom_beyond_those_A": 2.54, "Voronoi_volume_A3": 10.0, "Bader_charge_e": -1.47}, "top_over_its_two_ends_eV": {"r²SCAN": [1.01, 0.67]}, "top_over_the_lowest_form_eV": {"r²SCAN": 1.13}}], "lowest_route_along_[100]": {"hops_in_a_repeat": 10, "repeat_A": {"[100]": 5.11, "[01-1]": 6.5}, "highest_hop": 4, "migration_barrier_eV": {"r²SCAN": 1.13, "PBEsol": 1.09, "RPBE": 1.01}}, "lowest_route_along_[01-1]": {"hops_in_a_repeat": 10, "repeat_A": {"[100]": 5.11, "[01-1]": 6.5}, "highest_hop": 4, "migration_barrier_eV": {"r²SCAN": 1.13, "PBEsol": 1.09, "RPBE": 1.01}}}], "result": {"in the perfect crystal": {"migration_barrier_eV": {"r²SCAN": 0.56, "PBEsol": 0.55, "RPBE": 0.5}}, "along [100]": {"migration_barrier_eV": {"r²SCAN": 1.13, "PBEsol": 1.09, "RPBE": 1.01}}, "along [01-1]": {"migration_barrier_eV": {"r²SCAN": 1.13, "PBEsol": 1.09, "RPBE": 1.01}}, "segregation_energy_eV_negative_if_bound": {"r²SCAN": -0.48, "PBEsol": -0.45, "RPBE": -0.43}, "easiest_top_over_the_lowest_state_in_the_perfect_crystal_eV": {"r²SCAN": 0.65, "PBEsol": 0.63, "RPBE": 0.58}, "easiest_direction_less_the_perfect_crystal_eV": {"r²SCAN": 0.57, "PBEsol": 0.54, "RPBE": 0.5}, "agreement": "The methods agree on the sign. In r²SCAN, PBEsol and RPBE the migration barrier is higher along the boundary. They span 0.07 eV, or 12% of the largest.", "with_the_segregation_energy_counted": {"about": "That difference plus the segregation energy is the change in the activation energy of the flux that this defect carries, while it's dilute and in equilibrium with the perfect crystal. A strongly bound one soon fills its sites, and then gains less. Another defect may carry more.", "easiest_direction_less_the_perfect_crystal_eV": {"r²SCAN": 0.09, "PBEsol": 0.09, "RPBE": 0.07}, "agreement": "The methods agree on the sign. In r²SCAN, PBEsol and RPBE that flux has a higher activation energy along the boundary. They span 0.02 eV, or 22% of the largest."}, "log10_rates": {"about": "The common logarithm of (kT/h) exp(−E/kT), per second, with that migration barrier as E. The prefactor is assumed, and entropies and correlation are left out, so it may be off by a few powers of ten. It's for a defect that is already there.", "at_100_C": {"easiest direction": {"r²SCAN": -2.4, "PBEsol": -1.8, "RPBE": -0.8, "spread": 1.6}, "perfect crystal": {"r²SCAN": 5.3, "PBEsol": 5.5, "RPBE": 6.1, "spread": 0.8}}, "at_400_C": {"easiest direction": {"r²SCAN": 4.7, "PBEsol": 5.0, "RPBE": 5.6, "spread": 0.9}, "perfect crystal": {"r²SCAN": 9.0, "PBEsol": 9.0, "RPBE": 9.4, "spread": 0.4}}}}, "structures": {"of": "O as an interstitial, at the boundary, relaxed in r²SCAN", "cell_A": [[5.111, 6.4961, 0.0], [-5.111, 6.4961, 0.0], [0.0, 0.0, 28.746]], "boundary_at_z_A": 14.37, "symbols": "Ni Ni Ni Ni Si Si Si Si Si Si Si Si Ni Ni Ni Ni Si Si Si Si Si Si Si Si Ni Ni Ni Ni Si Si Si Si Ni Ni Ni Ni Si Si Si Si Ni Ni Ni Ni Si Si Si Si Ni Ni Ni Ni Si Si Si Si Ni Ni Ni Ni Si Si Si Si Ni Ni Ni Ni Si Si Si Si Ni Ni Ni Ni Si Si Si Si Ni Ni Ni Ni Si Si Si Si Ni Ni Ni Ni Ni Ni Ni Ni Si Si Si Si Ni Ni Ni Ni Si Si Si Si Ni Ni Ni Ni Si Si Si Si Ni Ni Ni Ni Si Si Si Si Ni Ni Ni Ni Si Si Si Si Ni Ni Ni Ni Si Si Si Si Ni Ni Ni Ni Si Si Si Si Ni Ni Ni Ni Si Si Si Si Ni Ni Ni Ni O", "lowest_form_A": [[1.28, 5.98, 0.0], [3.83, 2.73, 0.0], [3.83, 5.33, 0.0], [1.28, 2.09, 0.0], [4.71, 0.76, 0.95], [0.4, 4.01, 0.95], [2.26, 5.54, 1.96], [2.85, 2.29, 1.96], [4.82, 2.29, 26.79], [0.29, 5.54, 26.79], [2.96, 0.76, 27.8], [2.15, 4.01, 27.8], [1.28, 12.48, 0.0], [3.83, 9.23, 0.0], [3.83, 11.83, 0.0], [1.28, 8.58, 0.0], [4.71, 7.26, 0.95], [0.4, 10.51, 0.95], [2.26, 12.04, 1.96], [2.85, 8.79, 1.96], [4.82, 8.79, 26.79], [0.29, 12.04, 26.79], [2.96, 7.26, 27.8], [2.15, 10.51, 27.8], [1.22, 0.96, 2.68], [3.89, 4.21, 2.68], [3.79, 0.41, 3.06], [1.32, 3.67, 3.07], [0.34, 5.59, 3.84], [4.76, 2.34, 3.82], [2.92, 3.99, 4.79], [2.18, 0.74, 4.78], [3.87, 5.94, 5.58], [1.24, 2.69, 5.59], [3.78, 2.1, 5.9], [1.31, 5.35, 5.91], [4.74, 4.05, 6.69], [0.36, 0.8, 6.69], [2.94, 5.67, 7.68], [2.21, 2.41, 7.66], [1.21, 4.35, 8.35], [3.88, 1.11, 8.45], [1.29, 0.51, 8.77], [3.82, 3.82, 8.79], [4.76, 5.74, 9.65], [0.33, 2.46, 9.56], [2.16, 4.0, 10.34], [2.92, 0.8, 10.52], [1.12, 6.0, 11.31], [3.93, 2.68, 11.2], [2.61, 4.22, 12.42], [1.28, 2.15, 11.64], [0.26, 4.1, 12.46], [4.81, 0.9, 12.43], [2.15, 5.93, 13.57], [2.94, 2.37, 13.52], [3.85, 0.5, 14.43], [1.26, 3.75, 14.47], [1.32, 1.14, 14.55], [3.83, 4.43, 14.56], [0.4, 5.73, 15.38], [4.72, 2.5, 15.39], [2.87, 0.95, 16.4], [2.26, 4.2, 16.41], [3.91, 5.49, 17.12], [1.23, 2.28, 17.1], [1.33, 6.07, 17.49], [3.81, 2.82, 17.5], [4.77, 0.88, 18.26], [0.35, 4.14, 18.26], [2.19, 2.49, 19.2], [2.93, 5.73, 19.2], [1.25, 0.54, 19.99], [3.88, 3.79, 19.99], [1.32, 4.38, 20.34], [3.8, 1.13, 20.33], [0.37, 2.43, 21.1], [4.76, 5.68, 21.1], [2.2, 0.8, 22.07], [2.93, 4.05, 22.07], [3.88, 2.1, 22.84], [1.24, 5.35, 22.84], [3.8, 5.94, 23.18], [1.32, 2.69, 23.17], [0.37, 0.74, 23.97], [4.75, 3.99, 23.97], [2.9, 2.34, 24.91], [2.21, 5.59, 24.92], [3.87, 0.41, 25.68], [1.24, 3.66, 25.68], [1.34, 0.96, 26.07], [3.78, 4.21, 26.07], [1.22, 7.46, 2.68], [3.89, 10.71, 2.67], [3.79, 6.91, 3.07], [1.31, 10.16, 3.06], [0.34, 12.09, 3.84], [4.77, 8.84, 3.82], [2.91, 10.48, 4.77], [2.17, 7.23, 4.78], [3.86, 12.43, 5.57], [1.22, 9.19, 5.56], [3.79, 8.59, 5.88], [1.31, 11.85, 5.92], [4.72, 10.54, 6.66], [0.34, 7.29, 6.67], [2.92, 12.16, 7.67], [2.17, 8.91, 7.61], [1.24, 10.83, 8.42], [3.85, 7.64, 8.37], [1.3, 6.99, 8.73], [3.77, 10.26, 8.74], [4.73, 12.17, 9.58], [0.38, 8.97, 9.59], [2.2, 10.62, 10.51], [2.62, 7.57, 10.43], [1.34, 12.48, 11.35], [3.84, 9.33, 11.29], [3.78, 11.96, 11.71], [1.32, 8.83, 11.81], [0.04, 10.79, 12.42], [4.8, 7.22, 12.32], [2.16, 12.23, 13.46], [3.0, 8.96, 13.42], [3.89, 7.07, 14.37], [1.27, 10.24, 14.3], [1.28, 7.71, 14.52], [3.85, 10.9, 14.38], [0.4, 12.2, 15.34], [4.72, 8.98, 15.37], [2.89, 7.43, 16.37], [2.28, 10.65, 16.3], [3.89, 12.0, 17.1], [1.24, 8.75, 17.1], [1.33, 12.54, 17.45], [3.8, 9.32, 17.48], [4.78, 7.38, 18.24], [0.38, 10.62, 18.24], [2.2, 8.98, 19.2], [2.92, 12.23, 19.19], [1.25, 7.03, 20.0], [3.88, 10.29, 19.99], [1.33, 10.87, 20.33], [3.8, 7.62, 20.32], [0.37, 8.92, 21.1], [4.75, 12.17, 21.1], [2.2, 7.3, 22.07], [2.92, 10.54, 22.07], [3.88, 8.6, 22.84], [1.24, 11.85, 22.84], [3.8, 12.43, 23.18], [1.32, 9.18, 23.18], [0.37, 7.24, 23.97], [4.75, 10.48, 23.97], [2.9, 8.84, 24.92], [2.21, 12.09, 24.92], [3.87, 6.91, 25.68], [1.24, 10.16, 25.68], [1.34, 7.46, 26.07], [3.78, 10.71, 26.07], [3.83, 6.47, 10.98]], "top_of_the_easiest_route_A": [[1.28, 5.98, 0.0], [3.83, 2.73, 0.0], [3.83, 5.33, 0.0], [1.28, 2.09, 0.0], [4.71, 0.76, 0.95], [0.4, 4.01, 0.95], [2.26, 5.54, 1.96], [2.85, 2.29, 1.96], [4.82, 2.29, 26.79], [0.29, 5.54, 26.79], [2.96, 0.76, 27.8], [2.15, 4.01, 27.8], [1.28, 12.48, 0.0], [3.83, 9.23, 0.0], [3.83, 11.83, 0.0], [1.28, 8.58, 0.0], [4.71, 7.26, 0.95], [0.4, 10.51, 0.95], [2.26, 12.04, 1.96], [2.85, 8.79, 1.96], [4.82, 8.79, 26.79], [0.29, 12.04, 26.79], [2.96, 7.26, 27.8], [2.15, 10.51, 27.8], [1.22, 0.96, 2.68], [3.89, 4.21, 2.67], [3.8, 0.41, 3.06], [1.32, 3.66, 3.06], [0.34, 5.59, 3.83], [4.76, 2.34, 3.82], [2.93, 3.98, 4.78], [2.19, 0.74, 4.77], [3.87, 5.93, 5.57], [1.25, 2.69, 5.57], [3.79, 2.1, 5.9], [1.31, 5.34, 5.9], [4.75, 4.04, 6.69], [0.38, 0.8, 6.66], [2.91, 5.66, 7.64], [2.2, 2.43, 7.65], [1.23, 4.35, 8.42], [3.87, 1.12, 8.42], [1.34, 0.54, 8.74], [3.81, 3.78, 8.78], [4.79, 5.75, 9.47], [0.36, 2.46, 9.57], [2.18, 4.07, 10.49], [2.9, 0.86, 10.52], [1.18, 6.09, 11.09], [3.87, 2.78, 11.32], [3.8, 5.45, 11.43], [1.33, 2.22, 11.7], [0.38, 4.17, 12.4], [4.8, 0.9, 12.4], [2.24, 6.49, 13.03], [2.99, 2.38, 13.49], [3.88, 0.47, 14.41], [1.21, 3.66, 14.47], [1.26, 1.12, 14.38], [3.81, 4.34, 14.58], [0.41, 5.7, 15.4], [4.71, 2.48, 15.4], [2.83, 0.93, 16.35], [2.23, 4.18, 16.41], [3.89, 5.5, 17.1], [1.22, 2.25, 17.14], [1.31, 6.06, 17.52], [3.79, 2.81, 17.51], [4.75, 0.88, 18.27], [0.34, 4.13, 18.26], [2.18, 2.5, 19.22], [2.92, 5.74, 19.21], [1.23, 0.54, 20.0], [3.87, 3.79, 20.0], [1.31, 4.38, 20.34], [3.79, 1.13, 20.34], [0.36, 2.43, 21.11], [4.74, 5.68, 21.11], [2.19, 0.8, 22.07], [2.92, 4.05, 22.08], [3.87, 2.11, 22.84], [1.24, 5.36, 22.84], [3.8, 5.94, 23.18], [1.31, 2.69, 23.18], [0.37, 0.74, 23.97], [4.74, 3.99, 23.97], [2.9, 2.35, 24.92], [2.21, 5.59, 24.92], [3.87, 0.42, 25.68], [1.24, 3.66, 25.68], [1.34, 0.96, 26.07], [3.77, 4.21, 26.07], [1.22, 7.46, 2.68], [3.9, 10.71, 2.67], [3.8, 6.91, 3.06], [1.32, 10.16, 3.06], [0.35, 12.08, 3.83], [4.77, 8.84, 3.82], [2.93, 10.47, 4.77], [2.19, 7.23, 4.78], [3.87, 12.42, 5.56], [1.24, 9.18, 5.55], [3.8, 8.59, 5.89], [1.32, 11.83, 5.9], [4.75, 10.53, 6.68], [0.36, 7.3, 6.66], [2.92, 12.16, 7.64], [2.19, 8.91, 7.62], [1.26, 10.85, 8.42], [3.89, 7.62, 8.36], [1.3, 7.04, 8.71], [3.79, 10.26, 8.76], [4.7, 12.22, 9.5], [0.38, 8.96, 9.57], [2.22, 10.59, 10.53], [2.93, 7.37, 10.43], [1.26, 12.53, 11.3], [3.88, 9.26, 11.31], [3.81, 11.96, 11.68], [1.36, 8.7, 11.67], [0.28, 10.65, 12.4], [4.8, 7.33, 12.42], [2.16, 12.21, 13.42], [2.95, 9.05, 13.44], [3.85, 7.1, 14.44], [1.28, 10.29, 14.38], [1.3, 7.7, 14.61], [3.87, 10.92, 14.35], [0.38, 12.22, 15.36], [4.7, 8.99, 15.41], [2.87, 7.44, 16.42], [2.26, 10.68, 16.35], [3.88, 12.01, 17.11], [1.21, 8.75, 17.13], [1.31, 12.55, 17.48], [3.78, 9.32, 17.5], [4.76, 7.37, 18.26], [0.35, 10.62, 18.25], [2.18, 8.98, 19.22], [2.92, 12.24, 19.2], [1.24, 7.04, 20.01], [3.86, 10.29, 20.0], [1.31, 10.88, 20.33], [3.79, 7.62, 20.34], [0.36, 8.93, 21.11], [4.74, 12.18, 21.11], [2.19, 7.3, 22.08], [2.91, 10.55, 22.07], [3.87, 8.6, 22.84], [1.24, 11.85, 22.84], [3.79, 12.44, 23.18], [1.31, 9.19, 23.18], [0.37, 7.24, 23.97], [4.74, 10.49, 23.97], [2.9, 8.84, 24.92], [2.21, 12.09, 24.92], [3.87, 6.91, 25.68], [1.24, 10.16, 25.68], [1.34, 7.46, 26.07], [3.77, 10.71, 26.07], [2.18, 4.87, 13.3]]}, "notes_on_the_results": {"doubts": ["For O as an interstitial, at the boundary: its lowest form also has Ni of the clean cell over 0.7 Å from any site, as when the guest pushes an atom aside or takes its place. Its routes don't pass that form, so its barriers assume equilibrium between the forms, and leaving it may take more.", "For O as an interstitial, in the perfect crystal: its lowest form also has Ni of the clean cell over 0.7 Å from any site, as when the guest pushes an atom aside or takes its place. Its routes don't pass that form, so its barriers assume equilibrium between the forms, and leaving it may take more."]}, "run_times": ["search for forms and paths on the learned potential PET-MAD, 3 runs (97 to 161 atoms): 2 to 9,375 s each on 16 vCPUs (AMD EPYC, Intel Xeon).", "r²SCAN relaxations of forms, paths and saddles in the DFT code, 42 runs (161 atoms): 73 to 2,809 s each on 16 vCPUs (AMD EPYC, AMD EPYC 9755, Intel Xeon, Intel Xeon 6975P-C, Intel Xeon Platinum 8488C).", "search for forms and paths on the learned potential PET-MAD, 22 runs (97 to 161 atoms): 2 to 1,829 s each on 8 vCPUs (AMD EPYC, Intel Xeon).", "r²SCAN single point, with a search for lower electronic states, in the DFT code, 11 runs (160 to 161 atoms): 46 to 63 s each on one H100.", "PBEsol stresses of the perfect crystal, for its lattice, in the DFT code (8 atoms): 54 s on 16 vCPUs (AMD EPYC).", "PBEsol single point, with a search for lower electronic states, in the DFT code, 3 runs (160 to 161 atoms): 25 to 28 s each on one H100.", "RPBE stresses of the perfect crystal, for its lattice, in the DFT code (8 atoms): 49 s on 16 vCPUs (AMD EPYC).", "RPBE single point, with a search for lower electronic states, in the DFT code, 3 runs (160 to 161 atoms): 26 to 28 s each on one H100.", "r²SCAN relaxations of forms, paths and saddles in the DFT code, 5 runs (97 atoms): 227 to 414 s each on 8 vCPUs (AMD EPYC, Intel Xeon).", "r²SCAN single point, with a search for lower electronic states, in the DFT code, 6 runs (96 to 97 atoms): 501 to 871 s each on 8 vCPUs (AMD EPYC, AMD EPYC 9755).", "PBEsol single point, with a search for lower electronic states, in the DFT code, 3 runs (96 to 97 atoms): 267 to 320 s each on 8 vCPUs (AMD EPYC, AMD EPYC 9755).", "RPBE single point, with a search for lower electronic states, in the DFT code, 3 runs (96 to 97 atoms): 281 to 502 s each on 8 vCPUs (AMD EPYC, AMD EPYC 9755, Intel Xeon)."]}